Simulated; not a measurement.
{"formula": "Sr6Ga2RuO12", "space_group": "C2/m", "property": "altermagnetism and spin splitting", "method": {"name": "r²SCAN", "program": "dft", "known_error": "Its classing of a given order agreed with a second analysis for all 137 antiferromagnets in our tests, so it is as sure as the calculated order and structure."}, "notes": ["The remaining notes are on the crystal's structure and ground state.", "r²SCAN can choose the wrong magnetic order, or give one to a crystal that really has none."], "caution": "The crystal's structure or ground state is in some doubt; see the notes after the results.", "structure": {"cell": {"a": 16.57, "b": 5.521, "c": 6.813, "beta": 113.8}, "sites": [["Sr", "4i", 0.1244, 0, 0.7182], ["Sr", "4i", 0.2196, 0, 0.2877], ["Sr", "4i", 0.4522, 0, 0.7078], ["Ga", "4i", 0.3301, 0, 0.999], ["Ru", "2a", 0, 0, 0], ["O", "4e", 0.25, 0.25, 0], ["O", "4i", 0.0522, 0, 0.3137], ["O", "4i", 0.2855, 0, 0.6819], ["O", "4i", 0.3907, 0, 0.3169], ["O", "8j", 0.0808, 0.2445, 0.9995]], "relaxed_in": "r²SCAN", "starting_structure": "a guess, made by putting other elements into another crystal's structure, and relaxing or resizing it with learned potentials"}, "values": {"is_altermagnet": false, "largest_spin_moment_within_a_sphere_μB": 1.05}, "ground_state": {"method": "r²SCAN", "program": "dft", "energy_above_hull_meV_per_atom": 17, "magnetic_order": "antiferromagnetic"}, "notes_on_the_results": {"notes": ["In the calculated order, spins are opposed in all of the Ru–Ru pairs at 5.52 Å and in all at 6.81 Å. The real crystal's pattern can be another.", "It isn't an altermagnet, since a translation takes one spin's atoms to the other's, which makes the two spins' bands the same at every k-point. None of the orders that were searched is one.", "The remaining notes are on the crystal's structure and ground state.", "In its magnetic order, a distortion strains the crystal by up to 0.7% and shifts atoms by up to 0.04 Å, which is averaged out in the structure that is given.", "Without a U, the gap in r²SCAN of a compound with moments on an open d shell can be several times too narrow.", "The ground state leaves out spin–orbit coupling, which is strong on Ru, and can change or remove the moments, and with them the order and any gap."]}}